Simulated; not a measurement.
{"formula": "Au2BiP2", "space_group": "Cmcm", "property": "Bader charges", "method": {"name": "r²SCAN, with Bader's analysis of the density", "program": "our DFT code", "known_error": "In our tests on over 100 crystals, our DFT code's and VASP's mean charges of an element differed by 0.01 e in the median, and by about 0.3 e at most, in perchlorates, where our DFT code's match a calculation with all the electrons."}, "notes": ["A Bader charge is not an oxidation state: in a salt it's usually smaller, and in an alloy it also counts how the atoms share the space.", "Our own script averages the atoms' charges, and gives any maximum of the density on a bond between two like atoms of a non-metal or metalloid to those atoms.", "Electrons between the atoms, as in an electride, count as an atom's unless the density has a maximum there.", "The values leave out spin–orbit coupling."], "values": {"mean_charges_e": {"Au": -0.28, "Bi": 0.45, "P": 0.06}, "mean_basin_volumes_Å3": {"Au": 23.3, "Bi": 26.7, "P": 16.2}}, "structure": {"cell": {"a": 3.277, "b": 11.455, "c": 11.265}, "sites": [["Au", "4a", 0, 0, 0], ["Au", "4c", 0, 0.2281, 0.25], ["Bi", "4c", 0, 0.4813, 0.25], ["P", "8f", 0, 0.202, 0.0437]], "relaxed_in": "r²SCAN", "starting_structure": "a guess, made by putting other elements into another crystal's structure, and relaxing or resizing it with learned potentials"}, "ground_state": {"method": "r²SCAN", "program": "our DFT code", "energy_above_hull_meV_per_atom": 0, "magnetic_order": "none"}, "run_times": {"this_property": ["Our DFT code, r²SCAN single point with Bader charges (10 atoms, 450 k-points): 36 s on 4 vCPUs (AMD EPYC)."]}}